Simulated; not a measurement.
{"series": "Adsorption of the dimethylaminosilanes on bare anatase TiO₂(101)", "what_changes": "the number of amino groups", "about": "These values are gathered from the members' own records, and the series may have further members that aren't given here. A pair of members is compared in the methods that have both. The methods disagree on it if two put it in opposite orders, each by more than any stated margin, and it's otherwise too close to tell if one is within that margin. Signs are counted likewise. A percentage is null where the mean size is within the margin. Agreement between methods doesn't show that they're right.", "quantities": [{"quantity": "adsorption energy, in eV", "methods_and_checks": ["Plane-wave PAW DFT, with one adsorbate in a periodic slab's cell. A learned potential proposed the poses, r²SCAN+rVV10 relaxed the best, and the other functionals took its lowest structure, which they relaxed again on metals and left as it was elsewhere, so another form may be lower in them. Each value is for the lowest structure found in which the adsorbate stays whole, counted from the clean slab and the free adsorbate, and is negative for binding. A member that reacted in every start, or in effect in its lowest structure, is missing. Reactions weren't searched for and no barrier was calculated, so a member with no remark on a lower product may be only metastable too. Members can also differ in their cell, as each one's coverage shows, and unlike surfaces in their slab's thickness and in how fully they're ended."], "members": [{"member": "SiH4", "note": "0.9 per nm²; H partly bonded to the surface's Ti at 2.25 Å; its class is unchecked against measurements", "r²SCAN+rVV10": -0.34, "rev-vdW-DF2": -0.28, "RPBE-D3": -0.3, "HSE06-D3": -0.43, "ωB97M-V": -0.35}, {"member": "SiH3(NMe2)", "note": "0.9 per nm²; N bonded to the surface's Ti at 2.36 Å; its class is unchecked against measurements", "r²SCAN+rVV10": -1.17, "rev-vdW-DF2": -1.0, "RPBE-D3": -1.06, "HSE06-D3": -1.26, "ωB97M-V": -1.23}, {"member": "SiH2(NMe2)2", "note": "0.9 per nm²; N bonded to the surface's Ti at 2.16 Å, with 2 Si–N bonds much stretched; its class is unchecked against measurements; its own record has a doubt", "r²SCAN+rVV10": -1.63, "rev-vdW-DF2": -1.3, "RPBE-D3": -1.37, "HSE06-D3": -1.74, "ωB97M-V": -1.66}, {"member": "SiH(NMe2)3", "note": "0.9 per nm²; N bonded to the surface's Ti at 2.39 Å; the search also met a lower product of a reaction, at -1.94 eV in r²SCAN+rVV10; that product may have a partly filled band, so its energy may depend more than usual on the coverage; its class is unchecked against measurements; its own record has a doubt", "r²SCAN+rVV10": -1.49, "rev-vdW-DF2": -1.19, "RPBE-D3": -1.36, "HSE06-D3": -1.63, "ωB97M-V": -1.61}], "agreement": {"margin": 0.05, "all methods": {"on_each_member's_sign": {"agree": 4, "disagree": 0}, "on_each_pair's_order": {"agree": 5, "disagree": 0, "too_close_to_tell": 1}}, "rev-vdW-DF2 against r²SCAN+rVV10": {"on_each_member's_sign": {"agree": 4, "disagree": 0}, "on_each_pair's_order": {"agree": 6, "disagree": 0}, "mean_difference": 0.215, "mean_absolute_difference_as_percent_of_the_mean_size": 18.6, "mean_absolute_difference_in_changes_between_members_as_percent_of_their_mean_size": 22.4}, "RPBE-D3 against r²SCAN+rVV10": {"on_each_member's_sign": {"agree": 4, "disagree": 0}, "on_each_pair's_order": {"agree": 5, "disagree": 0, "too_close_to_tell": 1}, "mean_difference": 0.135, "mean_absolute_difference_as_percent_of_the_mean_size": 11.7, "mean_absolute_difference_in_changes_between_members_as_percent_of_their_mean_size": 16.2}, "HSE06-D3 against r²SCAN+rVV10": {"on_each_member's_sign": {"agree": 4, "disagree": 0}, "on_each_pair's_order": {"agree": 6, "disagree": 0}, "mean_difference": -0.108, "mean_absolute_difference_as_percent_of_the_mean_size": 9.3, "mean_absolute_difference_in_changes_between_members_as_percent_of_their_mean_size": 4.1}, "ωB97M-V against r²SCAN+rVV10": {"on_each_member's_sign": {"agree": 4, "disagree": 0}, "on_each_pair's_order": {"agree": 5, "disagree": 0, "too_close_to_tell": 1}, "mean_difference": -0.055, "mean_absolute_difference_as_percent_of_the_mean_size": 4.8, "mean_absolute_difference_in_changes_between_members_as_percent_of_their_mean_size": 8.6}}}]}